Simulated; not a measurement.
{"material": "Pbam Ru₅Si₃(110) on P-4m2 InGaSb₂(100) [zincblende (110)]", "family": "metals on semiconductors and insulators", "design": {"substrate": "InGaSb2", "film": "Ru5Si3", "fit": 1}, "method": "One abrupt interface between two stoichiometric slabs in vacuum, at 0 K, with the film strained to the substrate. Indices are on the axes of each space group's standard setting. Each crystal was relaxed beforehand in r²SCAN+rVV10 in VASP. The learned potential PET-MAD ranked its faces and endings, and with D3 chose the arrangement, and but for magnetic metals and some other magnets set the film's thinning and inner displacements and each slab's far face, which DFT holds as they are. r²SCAN+rVV10 in our DFT code (PAW, 480 eV, dipole correction) relaxed up to 6 Å on each side of the interface, and the same atoms of each slab alone, for up to three pairs of endings. The values are those of the pair with the highest work of separation less the cost of its two cuts, which is the potential's less what the bare slabs gain in DFT. Band edges are those of the unstrained bulk crystals in HSE06, plus any spin–orbit shift from r²SCAN in VASP, lined up by the atoms' potentials in each slab's middle, and followed to the interface along any field there.", "check_against_measurements": {"summary": "The barriers were compared with published measurements on 249 pairs, whatever face was measured and with a pair's two barriers related by its measured gap, and were 0.45 eV off for electrons and 0.53 for holes (root mean square), with the largest misses on wide gaps. Their differences between two substrates under one metal beat predicting none, though for electrons only narrowly without the gaps of over 5 eV, but those between two metals on one substrate didn't: they were 0.44 eV off against 0.38, though 70% of those measured at 0.2 eV or more had the right sign. The works were compared with those of 62 pairs, mostly from liquid drops on ceramics or glass and then raised by 28% (the median by which the solid metals' calculated surface energies exceed their liquids' measured surface tensions), and were 0.76 J/m² too high on average, most of all on nitrides, SiC and diamond, and their differences were worse than predicting none (1.04 against 0.54 J/m²). The dipole is unchecked. Where two metals' barriers were calculated to differ by 0.65 eV or more, the measured difference was typically a third of that, so a ranking of metals is the calculation's, and may not hold in real contacts. The 25 electron barriers that were calculated at 0.6 eV or less, with 1.5 eV or more for holes, were 0.5 eV too low on average. About a fifth of the library was added after this comparison: most of its magnets, ordered alloys and semimetals, every crystal of over 24 atoms, and those with Pr, Nd or a noble gas. Eleven electron barriers with those metals, seven of them Cr's, were then 0.77 eV off, or 0.43 without Cr on BN, which was 2.2 eV too low. Three more were stopped unfinished.", "properties": {"electron barrier": {"bar": "missed, with an error in a change of substrate of 0.63 eV, against a bar of 0.40 and 1.31 for predicting no change", "least_change_taken_as_resolved": "0.65 eV"}, "hole barrier": {"bar": "missed, with an error in a change of substrate of 0.80 eV, against a bar of 0.40 and 1.71 for predicting no change", "least_change_taken_as_resolved": "0.8 eV"}}, "failed": {"a barrier's change between two metals on one substrate": "an error of 0.44 eV, against a bar of 0.40 and 0.38 for predicting no change", "work of separation": "an error in a change of 1.04 J/m², against a bar of 0.45 and 0.54 for predicting no change"}}, "known_limit": "Against measurements of liquid metals on crystals with a gap, this method's works of separation did worse than predicting no change. They are those of ideal, clean faces, and can be many times the measured ones, above all on diamond, SiC and nitrides.", "warnings": ["Under this face, InGaSb₂'s ordered cell has planes with unlike shares of In and Ga, where a random alloy's are alike. So its bare levels and the values belong to this ordering and ending, and needn't be the alloy's.", "InGaSb₂ is a small ordered cell, which stands for a crystal whose mixed atoms are usually disordered. Its gap and band edges may differ from a random one's by a few tenths of an eV.", "Nothing tests how far the two crystals would react in time, or whether this interface could be grown. Other faces, endings or oxygen contents can give very different values."], "caution": "Some of these results are doubtful; see the notes after them.", "substrate": {"formula": "InGaSb2", "space_group": "P-4m2", "lattice_lengths_A": [4.445, 4.445, 6.388], "face": "(100)", "cells_in_the_ending": 1, "outer_planes_before_relaxing": "GaSb, InSb at 2.2 Å", "on_the_relaxed_bare_face": "each element's outermost atom lies at a depth of 0.0 Å for Sb, 0.9 Å for Ga and 2.4 Å for In", "hse06_gap_eV": 0.11, "r2scan_rvv10_gap_without_spin_orbit_coupling_eV": 0.06, "spin_orbit_coupling_included": true, "bare_ionisation_energy_eV": 4.59, "bare_electron_affinity_eV": 4.47}, "film": {"formula": "Ru5Si3", "space_group": "Pbam", "lattice_lengths_A": [5.232, 9.775, 4.016], "face": "(110)", "cells_in_the_ending": 1, "outer_planes_before_relaxing": "Ru, Ru₂Si₂ at 0.5 Å, Ru at 1.1 Å, RuSi at 1.7 Å", "on_the_relaxed_bare_face": "each element's outermost atom lies at a depth of 0.0 Å for Ru and 0.4 Å for Si", "note": "The lattice lengths are the unstrained crystal's, and the bare levels the strained film's.", "bare_work_function_eV": 4.69}, "fit": "2 cells of Ru₅Si₃(110) on 3 of InGaSb₂(100), with [001] along [011], in 85.2 Å² and 156 atoms; the film is strained by −1.0% and −3.4% in the plane and +2.8% along its normal", "values": {"electron_barrier_eV": 0.19, "hole_barrier_eV": -0.08, "work_of_separation_J_per_m2": 2.54, "shortest_distance_across_A": 2.47, "interface_dipole_eV": 0.03}, "standard_errors": {"work_of_separation_J_per_m2": 0.06, "electron_barrier_eV": 0.29, "hole_barrier_eV": 0.29, "interface_dipole_eV": 0.36, "shortest_distance_across_A": 0.02}, "definitions": {"electron_barrier_eV": "The substrate's conduction edge less the Fermi level.", "hole_barrier_eV": "The Fermi level less the substrate's valence edge.", "work_of_separation_J_per_m2": "The energy to part the interface into two relaxed slabs, with the film still strained.", "shortest_distance_across_A": "The shortest distance between an atom of the substrate and one of the film.", "interface_dipole_eV": "How far joining raises the film's levels against the substrate's, from where a common vacuum level puts them.", "standard_errors": "Rough allowances for tied endings, a field in a slab, charge in r²SCAN's bands or a semimetal's gap on the k-mesh. They aren't statistical, and leave out the method's own error."}, "search": ["the learned potential PET-MAD, with D3's dispersion, relaxed 96 placings of 6 pairs of endings, and has a work of separation of 2.53 J/m² for this one", "InGaSb₂ ends, before relaxing and in one cell of its face, in GaSb, InSb at 2.2 Å", "Ru₅Si₃ ends, before relaxing and in one cell of its face, in Ru, Ru₂Si₂ at 0.5 Å, Ru at 1.1 Å, RuSi at 1.7 Å", "InGaSb₂'s indices are on its ordered cell's axes, and its (100) is the (110) face of its parent zincblende"], "other_endings": ["in the same DFT with Ru₅Si₃ ending in Ru₂, RuSi₂ at 0.4 Å, Ru at 0.6 Å, RuSi at 1.5 Å, which ranks 0.01 J/m² behind: electron barrier −0.24 eV, hole barrier 0.35 eV, dipole +0.62 eV and work of separation 2.42 J/m², with a bare work function of 4.85 eV for Ru₅Si₃ and Ru–Ga nearest across (its joined cell's furthest atom, of Ga, moved 1.68 Å; less sure, for charge in r²SCAN's own bands, a negative barrier, a rearranged joined cell and the start of a reaction or of mixing)", "in the same DFT with InGaSb₂ ending in InSb, GaSb at 2.2 Å, which ranks 0.08 J/m² behind: electron barrier 0.08 eV, hole barrier 0.03 eV, dipole +0.28 eV and work of separation 2.46 J/m², with a bare ionisation energy of 4.44 eV for InGaSb₂ and Ru–In nearest across (its joined cell's furthest atom, of In, moved 0.97 Å; less sure, for charge in r²SCAN's own bands and the start of a reaction or of mixing)", "another pair of endings ties with the first, in this ranking or in the potential's alone, so its values could have come first"], "bonding": "shortest distance across 2.47 Å (Ru–Ga, the film's atom first); contacts within 1.17 times their covalent radii and 0.7 Å of both atoms' shortest: Ru–Ga 10.6 per nm² at 2.47–2.72 Å, Ru–Sb 10.6 per nm² at 2.61–2.83 Å", "structure": {"cell_A": [[4.445, 6.388, 0.0], [-8.889, 6.388, 0.0], [0.0, 0.0, 50.4]], "symbols": "In Sb Ga Sb In Sb Ga Sb In Sb Ga Sb In Sb Ga Sb In Sb Ga Sb In Sb Ga Sb In Sb Ga Sb In Sb Ga Sb In Sb Ga Sb In Sb Ga Sb In Sb Ga Sb In Sb Ga Sb In Sb Ga Sb In Sb Ga Sb In Sb Ga Sb Ru Si Ru Ru Si Si Ru Ru Si Ru Ru Si Ru Ru Si Ru Ru Si Ru Ru Si Si Ru Ru Si Ru Ru Si Ru Ru Si Ru Ru Si Ru Ru Si Si Ru Ru Si Ru Ru Si Ru Ru Si Ru Ru Si Ru Ru Si Si Ru Ru Si Ru Ru Si Ru Ru Si Ru Ru Si Ru Ru Si Si Ru Ru Si Ru Ru Si Ru Ru Si Ru Ru Si Ru Ru Si Si Ru Ru Si Ru Ru Si Ru Ru Si Ru", "substrate_atoms": 60, "positions_from_the_learned_potential_A": [[-4.45, 5.94, 8.4], [-2.23, 10.85, 7.65], [-2.22, 9.63, 10.03], [-4.44, 8.14, 10.09], [-4.44, 6.39, 12.31], [-2.22, 11.07, 12.31], [-2.22, 9.58, 14.53], [-4.44, 8.1, 14.53], [-4.44, 6.39, 16.75], [-2.22, 11.07, 16.75], [-2.22, 9.58, 18.98], [-4.44, 8.1, 18.98], [-4.44, 6.39, 21.2], [-2.22, 11.07, 21.2], [-2.27, 9.51, 23.4], [-4.5, 8.04, 23.46], [-4.67, 6.28, 25.67], [-2.3, 10.81, 25.71], [-3.22, 10.04, 28.18], [-4.73, 7.77, 28.04], [-4.45, 12.33, 8.4], [2.22, 4.46, 7.65], [2.23, 3.25, 10.03], [0.0, 1.75, 10.09], [0.0, 0.0, 12.31], [2.22, 4.68, 12.31], [2.22, 3.19, 14.53], [0.0, 1.71, 14.53], [0.0, 0.0, 16.75], [2.22, 4.68, 16.75], [2.22, 3.19, 18.98], [0.0, 1.71, 18.98], [0.0, 0.0, 21.2], [2.22, 4.68, 21.2], [-6.65, 9.6, 23.45], [0.02, 1.73, 23.44], [-4.4, 12.67, 25.55], [2.25, 4.59, 25.74], [2.52, 4.15, 28.44], [0.31, 0.96, 28.23], [-0.01, 5.94, 8.4], [-2.23, 4.46, 7.65], [-2.22, 3.25, 10.03], [0.0, 8.14, 10.09], [-0.0, 6.39, 12.31], [-2.22, 4.68, 12.31], [-2.22, 3.19, 14.53], [-0.0, 8.1, 14.53], [-0.0, 6.39, 16.75], [-2.22, 4.68, 16.75], [-2.22, 3.19, 18.98], [-0.0, 8.1, 18.98], [-0.0, 6.39, 21.2], [-2.22, 4.68, 21.2], [-2.19, 3.22, 23.4], [0.03, 8.17, 23.35], [0.15, 6.43, 25.51], [-2.2, 4.95, 25.42], [-1.77, 3.93, 27.76], [0.95, 8.11, 27.62], [-3.14, 3.41, 42.75], [-5.09, 4.81, 42.45], [-0.71, 4.05, 41.91], [-0.4, 1.43, 41.78], [-2.62, 5.43, 41.55], [-7.02, 8.59, 41.7], [-7.06, 6.22, 41.34], [-4.53, 6.81, 41.25], [-2.08, 2.65, 40.49], [-4.15, 4.13, 40.26], [0.57, 3.13, 39.85], [-6.0, 5.46, 39.25], [-6.09, 7.92, 39.29], [-1.62, 4.71, 39.27], [0.49, 0.8, 39.27], [-3.83, 6.3, 38.71], [-1.33, 2.11, 38.23], [-3.42, 3.6, 37.98], [1.22, 2.68, 37.28], [-7.29, 6.39, 37.22], [-0.65, 4.01, 36.94], [-5.09, 7.2, 36.94], [-5.11, 4.82, 36.65], [-2.52, 5.34, 36.6], [-0.04, 1.19, 35.81], [-2.16, 2.71, 35.64], [-6.36, 8.1, 35.14], [-4.02, 4.03, 34.63], [-4.08, 6.53, 34.55], [0.35, 3.3, 34.59], [-6.41, 5.75, 34.58], [-1.86, 4.86, 34.04], [-8.23, 7.06, 33.55], [-1.44, 2.18, 33.36], [-5.72, 7.64, 32.5], [-5.35, 5.0, 32.55], [1.32, 2.61, 32.29], [-3.14, 5.79, 32.26], [-3.17, 3.41, 32.04], [-0.55, 3.95, 31.91], [-6.9, 6.12, 30.96], [-0.14, 1.27, 30.98], [-4.47, 6.59, 30.38], [-1.99, 2.58, 30.18], [-2.09, 5.12, 30.03], [-6.58, 8.33, 29.88], [-4.3, 4.22, 29.98], [0.09, 3.42, 29.32], [-0.92, 6.6, 42.75], [-2.86, 8.01, 42.45], [1.51, 7.25, 41.91], [1.82, 4.62, 41.78], [-0.4, 8.63, 41.55], [-4.8, 11.78, 41.7], [-4.83, 9.41, 41.34], [-2.31, 10.0, 41.25], [0.14, 5.84, 40.49], [-1.93, 7.33, 40.26], [2.79, 6.32, 39.85], [-3.78, 8.66, 39.25], [-3.86, 11.12, 39.29], [0.6, 7.91, 39.27], [2.71, 3.99, 39.27], [-1.61, 9.49, 38.71], [0.89, 5.3, 38.23], [-1.2, 6.79, 37.98], [3.45, 5.87, 37.28], [-5.07, 9.59, 37.22], [1.58, 7.21, 36.94], [-2.87, 10.4, 36.94], [-2.89, 8.01, 36.65], [-0.3, 8.54, 36.6], [2.19, 4.38, 35.81], [0.06, 5.9, 35.64], [-4.13, 11.29, 35.14], [-1.75, 7.2, 34.65], [-1.91, 9.64, 34.56], [2.57, 6.49, 34.59], [-4.22, 8.96, 34.46], [0.39, 8.08, 34.04], [-6.03, 10.27, 33.53], [0.78, 5.38, 33.36], [-3.48, 10.84, 32.53], [-3.14, 8.18, 32.37], [3.54, 5.79, 32.27], [-0.94, 9.0, 32.3], [-0.92, 6.6, 32.09], [1.68, 7.13, 31.92], [-4.69, 9.36, 30.97], [2.03, 4.49, 30.95], [-2.1, 10.0, 30.4], [0.23, 5.74, 30.08], [0.05, 8.18, 30.06], [-4.4, 11.51, 29.91], [-2.3, 7.6, 30.08], [2.34, 6.68, 29.36]], "relaxed_positions_A": [[-4.45, 5.94, 8.4], [-2.23, 10.85, 7.65], [-2.22, 9.63, 10.03], [-4.44, 8.14, 10.09], [-4.44, 6.39, 12.31], [-2.22, 11.07, 12.31], [-2.22, 9.58, 14.53], [-4.44, 8.1, 14.53], [-4.44, 6.39, 16.75], [-2.22, 11.07, 16.75], [-2.22, 9.58, 18.98], [-4.44, 8.1, 18.98], [-4.44, 6.39, 21.2], [-2.22, 11.07, 21.2], [-2.27, 9.52, 23.41], [-4.49, 8.04, 23.45], [-4.66, 6.3, 25.67], [-2.26, 10.79, 25.75], [-3.22, 10.03, 28.2], [-4.73, 7.78, 28.06], [-4.45, 12.33, 8.4], [2.22, 4.46, 7.65], [2.23, 3.25, 10.03], [0.0, 1.75, 10.09], [0.0, 0.0, 12.31], [2.22, 4.68, 12.31], [2.22, 3.19, 14.53], [0.0, 1.71, 14.53], [0.0, 0.0, 16.75], [2.22, 4.68, 16.75], [2.22, 3.19, 18.98], [0.0, 1.71, 18.98], [0.0, 0.0, 21.2], [2.22, 4.68, 21.2], [-6.64, 9.59, 23.42], [0.02, 1.73, 23.44], [-4.36, 12.66, 25.53], [2.27, 4.58, 25.72], [2.57, 4.12, 28.44], [0.3, 0.95, 28.24], [-0.01, 5.94, 8.4], [-2.23, 4.46, 7.65], [-2.22, 3.25, 10.03], [0.0, 8.14, 10.09], [0.0, 6.39, 12.31], [-2.22, 4.68, 12.31], [-2.22, 3.19, 14.53], [0.0, 8.1, 14.53], [0.0, 6.39, 16.75], [-2.22, 4.68, 16.75], [-2.22, 3.19, 18.98], [0.0, 8.1, 18.98], [0.0, 6.39, 21.2], [-2.22, 4.68, 21.2], [-2.18, 3.24, 23.41], [0.05, 8.18, 23.35], [0.18, 6.44, 25.5], [-2.18, 4.99, 25.41], [-1.82, 3.89, 27.75], [0.99, 8.1, 27.59], [-3.16, 3.41, 42.78], [-5.1, 4.81, 42.47], [-0.73, 4.05, 41.94], [-0.42, 1.43, 41.8], [-2.64, 5.43, 41.57], [-7.04, 8.58, 41.72], [-7.07, 6.22, 41.36], [-4.55, 6.8, 41.28], [-2.1, 2.65, 40.52], [-4.17, 4.13, 40.29], [0.55, 3.13, 39.88], [-6.02, 5.46, 39.27], [-6.1, 7.92, 39.31], [-1.64, 4.71, 39.3], [0.47, 0.79, 39.29], [-3.85, 6.3, 38.74], [-1.35, 2.11, 38.26], [-3.44, 3.6, 38.01], [1.21, 2.68, 37.3], [-7.31, 6.39, 37.24], [-0.66, 4.01, 36.96], [-5.11, 7.2, 36.96], [-5.13, 4.82, 36.68], [-2.54, 5.34, 36.62], [-0.05, 1.18, 35.83], [-2.18, 2.7, 35.66], [-6.37, 8.1, 35.16], [-4.04, 4.03, 34.68], [-4.09, 6.54, 34.57], [0.33, 3.3, 34.6], [-6.42, 5.75, 34.56], [-1.87, 4.85, 34.05], [-8.26, 7.07, 33.58], [-1.49, 2.21, 33.38], [-5.73, 7.61, 32.5], [-5.33, 4.98, 32.58], [1.3, 2.6, 32.32], [-3.15, 5.82, 32.27], [-3.19, 3.42, 32.03], [-0.57, 3.93, 31.91], [-6.86, 6.07, 30.96], [-0.15, 1.27, 31.01], [-4.48, 6.48, 30.32], [-1.99, 2.56, 30.22], [-2.1, 5.1, 30.0], [-6.6, 8.32, 29.89], [-4.25, 4.15, 29.78], [0.1, 3.4, 29.32], [-0.94, 6.6, 42.78], [-2.88, 8.01, 42.47], [1.49, 7.25, 41.94], [1.81, 4.62, 41.8], [-0.41, 8.63, 41.57], [-4.82, 11.78, 41.72], [-4.85, 9.41, 41.36], [-2.33, 10.0, 41.28], [0.12, 5.84, 40.52], [-1.94, 7.32, 40.29], [2.78, 6.32, 39.88], [-3.8, 8.66, 39.27], [-3.88, 11.11, 39.31], [0.58, 7.9, 39.3], [2.7, 3.99, 39.29], [-1.62, 9.49, 38.74], [0.88, 5.3, 38.26], [-1.22, 6.79, 38.01], [3.43, 5.87, 37.3], [-5.08, 9.59, 37.24], [1.56, 7.21, 36.96], [-2.88, 10.4, 36.96], [-2.9, 8.01, 36.68], [-0.32, 8.53, 36.62], [2.17, 4.38, 35.83], [0.04, 5.9, 35.66], [-4.15, 11.29, 35.16], [-1.76, 7.19, 34.7], [-1.92, 9.63, 34.58], [2.55, 6.49, 34.6], [-4.23, 8.96, 34.48], [0.38, 8.08, 34.07], [-6.04, 10.26, 33.54], [0.75, 5.39, 33.37], [-3.47, 10.86, 32.52], [-3.17, 8.2, 32.34], [3.53, 5.79, 32.31], [-0.95, 8.98, 32.32], [-0.94, 6.6, 32.08], [1.67, 7.14, 31.92], [-4.75, 9.39, 31.03], [2.0, 4.48, 30.98], [-2.04, 10.01, 30.38], [0.21, 5.74, 30.09], [0.02, 8.16, 30.01], [-4.41, 11.52, 29.94], [-2.34, 7.59, 30.1], [2.35, 6.65, 29.36]], "largest_force_eV_per_A": 0.075}, "notes_on_the_results": {"warnings": ["r²SCAN inverts InGaSb₂'s bands, at least with spin–orbit coupling, so its shifts are those of its p and s levels at Γ, which were told apart once beforehand. Its edges are less sure for that.", "The Fermi level has reached r²SCAN's own conduction band, whose carriers hold it back, so the barriers are less sure. The edges are read just behind the relaxed atoms.", "A negative barrier's size isn't reliable, since the edges were corrected after the charge had settled, and the k-mesh misses the band's extremum. It means that there is little or no barrier, and that the other is about the gap.", "The crystals have begun to react or mix, and the values include that. These atoms have lost at least half of their shortest bonds to their own crystal, and are bonded to the other: 1 Sb of InGaSb₂ (from Ga to Ru)."]}, "run_times": ["structure search with the learned potential PET-MAD and D3 (156 atoms): 519 s on 16 vCPUs (AMD EPYC).", "r²SCAN+rVV10 potentials and edges of a bulk crystal in our DFT code (4 atoms): 4 s on 16 vCPUs (AMD EPYC).", "HSE06 band edges of a bulk crystal in our DFT code (4 atoms): 6 s on 16 vCPUs (AMD EPYC).", "r²SCAN+rVV10 relaxation of a slab in our DFT code, 7 runs (60 to 156 atoms): 106 to 1,381 s each on 16 vCPUs (Intel Xeon).", "r²SCAN+rVV10 single point of a slab in our DFT code, 3 runs (156 atoms): 210 to 273 s each on 60 vCPUs (AMD EPYC).", "r²SCAN+rVV10 single point of a slab in our DFT code, 4 runs (60 to 96 atoms): 116 to 199 s each on 16 vCPUs (Intel Xeon)."]}